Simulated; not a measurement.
{"material": "Pnma Ir₂Si(010) on P2₁/c TaON(100)", "family": "metals on semiconductors and insulators", "design": {"substrate": "TaON", "film": "Ir2Si", "fit": 1}, "method": "One abrupt interface between two stoichiometric slabs in vacuum, at 0 K, with the film strained to the substrate. Indices are on the axes of each space group's standard setting. Each crystal was relaxed beforehand in r²SCAN+rVV10 in VASP. The learned potential PET-MAD ranked its faces and endings, and with D3 chose the arrangement, and but for magnetic metals and some other magnets set the film's thinning and inner displacements and each slab's far face, which DFT holds as they are. r²SCAN+rVV10 in our DFT code (PAW, 480 eV, dipole correction) relaxed up to 6 Å on each side of the interface, and the same atoms of each slab alone, for up to three pairs of endings. The values are those of the pair with the highest work of separation less the cost of its two cuts, which is the potential's less what the bare slabs gain in DFT. Band edges are those of the unstrained bulk crystals in HSE06, plus any spin–orbit shift from r²SCAN in VASP, lined up by the atoms' potentials in each slab's middle, and followed to the interface along any field there.", "check_against_measurements": {"summary": "The barriers were compared with published measurements on 249 pairs, whatever face was measured and with a pair's two barriers related by its measured gap, and were 0.45 eV off for electrons and 0.53 for holes (root mean square), with the largest misses on wide gaps. Their differences between two substrates under one metal beat predicting none, though for electrons only narrowly without the gaps of over 5 eV, but those between two metals on one substrate didn't: they were 0.44 eV off against 0.38, though 70% of those measured at 0.2 eV or more had the right sign. The works were compared with those of 62 pairs, mostly from liquid drops on ceramics or glass and then raised by 28% (the median by which the solid metals' calculated surface energies exceed their liquids' measured surface tensions), and were 0.76 J/m² too high on average, most of all on nitrides, SiC and diamond, and their differences were worse than predicting none (1.04 against 0.54 J/m²). The dipole is unchecked. Where two metals' barriers were calculated to differ by 0.65 eV or more, the measured difference was typically a third of that, so a ranking of metals is the calculation's, and may not hold in real contacts. The 25 electron barriers that were calculated at 0.6 eV or less, with 1.5 eV or more for holes, were 0.5 eV too low on average. About a fifth of the library was added after this comparison: most of its magnets, ordered alloys and semimetals, every crystal of over 24 atoms, and those with Pr, Nd or a noble gas. Eleven electron barriers with those metals, seven of them Cr's, were then 0.77 eV off, or 0.43 without Cr on BN, which was 2.2 eV too low. Three more were stopped unfinished.", "properties": {"electron barrier": {"bar": "missed, with an error in a change of substrate of 0.63 eV, against a bar of 0.40 and 1.31 for predicting no change", "least_change_taken_as_resolved": "0.65 eV"}, "hole barrier": {"bar": "missed, with an error in a change of substrate of 0.80 eV, against a bar of 0.40 and 1.71 for predicting no change", "least_change_taken_as_resolved": "0.8 eV"}}, "failed": {"a barrier's change between two metals on one substrate": "an error of 0.44 eV, against a bar of 0.40 and 0.38 for predicting no change", "work of separation": "an error in a change of 1.04 J/m², against a bar of 0.45 and 0.54 for predicting no change"}}, "known_limit": "Against measurements of liquid metals on crystals with a gap, this method's works of separation did worse than predicting no change. They are those of ideal, clean faces, and can be many times the measured ones, above all on diamond, SiC and nitrides.", "warnings": ["Nothing tests how far the two crystals would react in time, or whether this interface could be grown. Other faces, endings or oxygen contents can give very different values."], "substrate": {"formula": "TaON", "space_group": "P2_1/c", "lattice_lengths_A": [4.957, 5.031, 5.174], "face": "(100)", "cells_in_the_ending": 1, "outer_planes_before_relaxing": "O₂, Ta₂ at 1.1 Å, N₂ at 1.9 Å, N₂ at 2.4 Å", "on_the_relaxed_bare_face": "each element's outermost atom lies at a depth of 0.0 Å for O, 1.1 Å for Ta and 1.7 Å for N", "hse06_gap_eV": 3.08, "r2scan_rvv10_gap_without_spin_orbit_coupling_eV": 2.31, "spin_orbit_coupling_included": true, "bare_ionisation_energy_eV": 7.83, "bare_electron_affinity_eV": 4.76}, "film": {"formula": "Ir2Si", "space_group": "Pnma", "lattice_lengths_A": [5.265, 3.976, 7.646], "face": "(010)", "cells_in_the_ending": 1, "outer_planes_before_relaxing": "Ir₄Si₂, Ir₄Si₂ at 2.0 Å", "on_the_relaxed_bare_face": "each element's outermost atom lies at a depth of 0.0 Å for Si and 0.1 Å for Ir", "note": "The lattice lengths are the unstrained crystal's, and the bare levels the strained film's.", "bare_work_function_eV": 5.23}, "fit": "2 cells of Ir₂Si(010) on 3 of TaON(100), with [100] along [001], in 78.1 Å² and 216 atoms; the film is strained by −1.3% and −1.7% in the plane and +1.6% along its normal", "values": {"electron_barrier_eV": 0.36, "hole_barrier_eV": 2.72, "work_of_separation_J_per_m2": 1.53, "shortest_distance_across_A": 1.75, "interface_dipole_eV": 0.12}, "standard_errors": {}, "definitions": {"electron_barrier_eV": "The substrate's conduction edge less the Fermi level.", "hole_barrier_eV": "The Fermi level less the substrate's valence edge.", "work_of_separation_J_per_m2": "The energy to part the interface into two relaxed slabs, with the film still strained.", "shortest_distance_across_A": "The shortest distance between an atom of the substrate and one of the film.", "interface_dipole_eV": "How far joining raises the film's levels against the substrate's, from where a common vacuum level puts them."}, "search": ["the learned potential PET-MAD, with D3's dispersion, relaxed 32 placings, and has a work of separation of 1.49 J/m² for this one", "TaON ends, before relaxing and in one cell of its face, in O₂, Ta₂ at 1.1 Å, N₂ at 1.9 Å, N₂ at 2.4 Å", "Ir₂Si ends, before relaxing and in one cell of its face, in Ir₄Si₂, Ir₄Si₂ at 2.0 Å"], "other_endings": [], "bonding": "shortest distance across 1.75 Å (Si–O, the film's atom first); contacts within 1.17 times their covalent radii and 0.7 Å of both atoms' shortest: Si–O 2.6 per nm² at 1.75 Å, Ir–O 7.7 per nm² at 2.04–2.42 Å, Ir–Ta 5.1 per nm² at 2.73–2.94 Å", "structure": {"cell_A": [[0.0, 5.174, 0.0], [-15.094, 0.0, 0.0], [0.0, 0.0, 44.8]], "symbols": "O O Ta Ta N N N N Ta Ta O O O O Ta Ta N N N N Ta Ta O O O O Ta Ta N N N N Ta Ta O O O O Ta Ta N N N N Ta Ta O O O O Ta Ta N N N N Ta Ta O O O O Ta Ta N N N N Ta Ta O O O O Ta Ta N N N N Ta Ta O O O O Ta Ta N N N N Ta Ta O O O O Ta Ta N N N N Ta Ta O O O O Ta Ta N N N N Ta Ta O O O O Ta Ta N N N N Ta Ta O O O O Ta Ta N N N N Ta Ta O O Ir Ir Ir Ir Si Si Ir Ir Ir Ir Si Si Ir Ir Ir Ir Si Si Ir Ir Ir Ir Si Si Ir Ir Ir Ir Si Si Ir Ir Ir Ir Si Si Ir Ir Ir Ir Si Si Ir Ir Ir Ir Si Si Ir Ir Ir Ir Si Si Ir Ir Ir Ir Si Si Ir Ir Ir Ir Si Si Ir Ir Ir Ir Si Si", "substrate_atoms": 144, "positions_from_the_learned_potential_A": [[-8.89, 0.21, 7.03], [-8.71, 2.8, 7.02], [-9.71, 3.99, 8.17], [-7.91, 1.4, 8.17], [-6.3, 0.17, 8.76], [-6.28, 2.76, 8.76], [-8.77, 0.06, 9.51], [-8.84, 2.64, 9.51], [-5.31, 1.4, 10.13], [-7.27, 3.99, 10.13], [-5.91, 4.88, 11.25], [-6.67, 2.29, 11.25], [-9.21, 1.37, 11.91], [-8.4, 3.96, 11.9], [-9.84, 4.83, 13.01], [-7.77, 2.24, 13.01], [-6.32, 1.0, 13.74], [-6.26, 3.58, 13.74], [-8.77, 0.89, 14.3], [-8.84, 3.47, 14.3], [-5.26, 2.23, 15.03], [-7.32, 4.81, 15.03], [-5.9, 0.5, 16.16], [-6.68, 3.08, 16.16], [-9.2, 2.21, 16.77], [-8.41, 4.8, 16.77], [-9.84, 0.48, 17.9], [-7.77, 3.06, 17.9], [-6.32, 1.82, 18.63], [-6.26, 4.41, 18.63], [-8.77, 1.71, 19.19], [-8.84, 4.3, 19.19], [-5.26, 3.05, 19.92], [-7.32, 0.46, 19.92], [-5.87, 1.32, 21.05], [-6.7, 3.89, 21.03], [-9.21, 3.02, 21.67], [-8.39, 0.43, 21.67], [-9.84, 1.26, 22.75], [-7.76, 3.85, 22.75], [-6.3, 2.63, 23.47], [-6.22, 0.02, 23.44], [-8.76, 2.5, 24.06], [-8.85, 5.08, 24.06], [-5.27, 3.87, 24.84], [-7.29, 1.21, 24.66], [-5.93, 2.08, 25.79], [-6.84, 4.72, 25.76], [-3.86, 0.21, 7.03], [-3.68, 2.8, 7.02], [-4.67, 3.99, 8.17], [-2.87, 1.4, 8.17], [-1.26, 0.17, 8.76], [-1.25, 2.76, 8.76], [-3.74, 0.06, 9.51], [-3.81, 2.64, 9.51], [-0.28, 1.4, 10.13], [-2.24, 3.99, 10.13], [-0.88, 4.88, 11.25], [-1.64, 2.29, 11.25], [-4.17, 1.37, 11.91], [-3.37, 3.96, 11.9], [-4.81, 4.83, 13.01], [-2.74, 2.24, 13.01], [-1.29, 1.0, 13.74], [-1.23, 3.58, 13.74], [-3.74, 0.89, 14.3], [-3.81, 3.47, 14.3], [-0.22, 2.23, 15.03], [-2.29, 4.81, 15.03], [-0.86, 0.5, 16.16], [-1.65, 3.08, 16.16], [-4.17, 2.21, 16.77], [-3.38, 4.8, 16.77], [-4.81, 0.48, 17.9], [-2.74, 3.06, 17.9], [-1.29, 1.82, 18.63], [-1.23, 4.41, 18.63], [-3.74, 1.71, 19.19], [-3.81, 4.3, 19.19], [-0.22, 3.05, 19.92], [-2.29, 0.46, 19.92], [-0.87, 1.35, 21.08], [-1.64, 3.94, 21.08], [-4.14, 3.04, 21.7], [-3.36, 0.45, 21.71], [-4.78, 1.32, 22.79], [-2.74, 3.93, 22.82], [-1.29, 2.68, 23.58], [-1.22, 0.1, 23.58], [-3.75, 2.58, 24.14], [-3.78, 5.16, 24.19], [-0.19, 3.95, 24.83], [-2.32, 1.36, 24.82], [-0.91, 2.27, 26.03], [-1.6, 4.86, 26.04], [-13.93, 0.21, 7.03], [-13.75, 2.8, 7.02], [-14.74, 3.99, 8.17], [-12.94, 1.4, 8.17], [-11.33, 0.17, 8.76], [-11.31, 2.76, 8.76], [-13.8, 0.06, 9.51], [-13.87, 2.64, 9.51], [-10.34, 1.4, 10.13], [-12.3, 3.99, 10.13], [-10.94, 4.88, 11.25], [-11.7, 2.29, 11.25], [-14.24, 1.37, 11.91], [-13.43, 3.96, 11.9], [-14.87, 4.83, 13.01], [-12.8, 2.24, 13.01], [-11.35, 1.0, 13.74], [-11.29, 3.58, 13.74], [-13.8, 0.89, 14.3], [-13.87, 3.47, 14.3], [-10.29, 2.23, 15.03], [-12.35, 4.81, 15.03], [-10.93, 0.5, 16.16], [-11.71, 3.08, 16.16], [-14.23, 2.21, 16.77], [-13.44, 4.8, 16.77], [-14.87, 0.48, 17.9], [-12.8, 3.06, 17.9], [-11.35, 1.82, 18.63], [-11.29, 4.41, 18.63], [-13.8, 1.71, 19.19], [-13.87, 4.3, 19.19], [-10.29, 3.05, 19.92], [-12.35, 0.46, 19.92], [-10.91, 1.3, 21.03], [-11.74, 3.91, 21.05], [-14.25, 3.03, 21.71], [-13.46, 0.45, 21.7], [-14.87, 1.34, 22.82], [-12.82, 3.91, 22.79], [-11.39, 2.61, 23.44], [-11.31, 0.04, 23.47], [-13.83, 2.57, 24.19], [-13.86, 5.16, 24.14], [-10.32, 3.8, 24.66], [-12.34, 1.28, 24.84], [-10.77, 2.13, 25.76], [-11.67, 4.66, 25.8], [-8.44, 1.37, 37.67], [-9.17, 3.96, 37.67], [-3.73, 0.62, 37.69], [-6.35, 3.21, 37.68], [-6.24, 0.45, 37.77], [-3.83, 3.05, 37.78], [-5.36, 1.57, 35.7], [-4.71, 4.15, 35.7], [-10.19, 2.3, 35.68], [-7.43, 4.89, 35.68], [-7.65, 2.49, 35.74], [-9.97, 5.08, 35.75], [-8.46, 1.33, 33.72], [-9.16, 3.92, 33.72], [-3.7, 0.61, 33.69], [-6.38, 3.2, 33.69], [-6.17, 0.43, 33.69], [-3.9, 3.02, 33.69], [-5.38, 1.58, 31.71], [-4.66, 4.16, 31.68], [-10.14, 2.29, 31.7], [-7.47, 4.88, 31.7], [-7.68, 2.47, 31.73], [-9.94, 5.06, 31.73], [-8.49, 1.31, 29.71], [-9.13, 3.89, 29.71], [-3.77, 0.67, 29.68], [-6.39, 3.18, 29.78], [-6.19, 0.39, 29.66], [-3.9, 3.04, 29.62], [-5.39, 1.59, 27.69], [-4.72, 4.15, 27.64], [-10.12, 2.32, 27.68], [-7.49, 4.9, 27.68], [-7.68, 2.48, 27.79], [-9.93, 5.07, 27.79], [-0.9, 1.37, 37.67], [-1.62, 3.96, 37.67], [-11.27, 0.62, 37.69], [-13.89, 3.21, 37.68], [-13.78, 0.45, 37.77], [-11.38, 3.05, 37.78], [-12.91, 1.57, 35.7], [-12.26, 4.15, 35.7], [-2.64, 2.3, 35.68], [-14.98, 4.89, 35.68], [-0.11, 2.49, 35.74], [-2.42, 5.08, 35.75], [-0.91, 1.33, 33.72], [-1.61, 3.92, 33.72], [-11.24, 0.61, 33.69], [-13.92, 3.2, 33.69], [-13.72, 0.43, 33.69], [-11.44, 3.02, 33.69], [-12.96, 1.58, 31.68], [-12.24, 4.16, 31.71], [-2.57, 2.3, 31.65], [-15.05, 4.88, 31.65], [-0.14, 2.48, 31.65], [-2.38, 5.07, 31.65], [-0.87, 1.38, 29.53], [-1.65, 3.96, 29.53], [-11.23, 0.59, 29.78], [-13.84, 3.26, 29.68], [-13.72, 0.46, 29.61], [-11.43, 2.98, 29.66], [-12.9, 1.56, 27.64], [-12.22, 4.18, 27.69], [-2.71, 2.13, 27.67], [-14.91, 4.72, 27.66], [-15.06, 2.36, 27.49], [-2.56, 4.95, 27.49]], "relaxed_positions_A": [[-8.89, 0.21, 7.03], [-8.71, 2.8, 7.02], [-9.71, 3.99, 8.17], [-7.91, 1.4, 8.17], [-6.3, 0.17, 8.76], [-6.28, 2.76, 8.76], [-8.77, 0.06, 9.51], [-8.84, 2.64, 9.51], [-5.31, 1.4, 10.13], [-7.27, 3.99, 10.13], [-5.91, 4.88, 11.25], [-6.67, 2.29, 11.25], [-9.21, 1.37, 11.91], [-8.4, 3.96, 11.9], [-9.84, 4.83, 13.01], [-7.77, 2.24, 13.01], [-6.32, 1.0, 13.74], [-6.26, 3.58, 13.74], [-8.77, 0.89, 14.3], [-8.84, 3.47, 14.3], [-5.26, 2.23, 15.03], [-7.32, 4.81, 15.03], [-5.9, 0.5, 16.16], [-6.68, 3.08, 16.16], [-9.2, 2.21, 16.77], [-8.41, 4.8, 16.77], [-9.84, 0.48, 17.9], [-7.77, 3.06, 17.9], [-6.32, 1.82, 18.63], [-6.26, 4.41, 18.63], [-8.77, 1.71, 19.19], [-8.84, 4.3, 19.19], [-5.26, 3.05, 19.92], [-7.32, 0.46, 19.92], [-5.87, 1.31, 21.03], [-6.7, 3.88, 21.02], [-9.21, 3.02, 21.65], [-8.4, 0.43, 21.65], [-9.85, 1.27, 22.76], [-7.76, 3.85, 22.76], [-6.31, 2.61, 23.44], [-6.21, -0.0, 23.41], [-8.75, 2.51, 24.06], [-8.86, 5.09, 24.06], [-5.24, 3.86, 24.85], [-7.29, 1.21, 24.65], [-5.9, 2.02, 25.75], [-6.86, 4.67, 25.71], [-3.86, 0.21, 7.03], [-3.68, 2.8, 7.02], [-4.67, 3.99, 8.17], [-2.87, 1.4, 8.17], [-1.26, 0.17, 8.76], [-1.25, 2.76, 8.76], [-3.74, 0.06, 9.51], [-3.81, 2.64, 9.51], [-0.28, 1.4, 10.13], [-2.24, 3.99, 10.13], [-0.88, 4.88, 11.25], [-1.64, 2.29, 11.25], [-4.17, 1.37, 11.91], [-3.37, 3.96, 11.9], [-4.81, 4.83, 13.01], [-2.74, 2.24, 13.01], [-1.29, 1.0, 13.74], [-1.23, 3.58, 13.74], [-3.74, 0.89, 14.3], [-3.81, 3.47, 14.3], [-0.22, 2.23, 15.03], [-2.29, 4.81, 15.03], [-0.86, 0.5, 16.16], [-1.65, 3.08, 16.16], [-4.17, 2.21, 16.77], [-3.38, 4.8, 16.77], [-4.81, 0.48, 17.9], [-2.74, 3.06, 17.9], [-1.29, 1.82, 18.63], [-1.23, 4.41, 18.63], [-3.74, 1.71, 19.19], [-3.81, 4.3, 19.19], [-0.22, 3.05, 19.92], [-2.29, 0.46, 19.92], [-0.88, 1.34, 21.06], [-1.64, 3.93, 21.07], [-4.14, 3.04, 21.68], [-3.37, 0.45, 21.69], [-4.8, 1.31, 22.78], [-2.74, 3.92, 22.81], [-1.3, 2.68, 23.56], [-1.22, 0.09, 23.57], [-3.75, 2.58, 24.12], [-3.78, 5.17, 24.17], [-0.18, 3.95, 24.82], [-2.33, 1.37, 24.82], [-0.91, 2.26, 26.02], [-1.61, 4.85, 26.03], [-13.93, 0.21, 7.03], [-13.75, 2.8, 7.02], [-14.74, 3.99, 8.17], [-12.94, 1.4, 8.17], [-11.33, 0.17, 8.76], [-11.31, 2.76, 8.76], [-13.8, 0.06, 9.51], [-13.87, 2.64, 9.51], [-10.34, 1.4, 10.13], [-12.3, 3.99, 10.13], [-10.94, 4.88, 11.25], [-11.7, 2.29, 11.25], [-14.24, 1.37, 11.91], [-13.43, 3.96, 11.9], [-14.87, 4.83, 13.01], [-12.8, 2.24, 13.01], [-11.35, 1.0, 13.74], [-11.29, 3.58, 13.74], [-13.8, 0.89, 14.3], [-13.87, 3.47, 14.3], [-10.29, 2.23, 15.03], [-12.35, 4.81, 15.03], [-10.93, 0.5, 16.16], [-11.71, 3.08, 16.16], [-14.23, 2.21, 16.77], [-13.44, 4.8, 16.77], [-14.87, 0.48, 17.9], [-12.8, 3.06, 17.9], [-11.35, 1.82, 18.63], [-11.29, 4.41, 18.63], [-13.8, 1.71, 19.19], [-13.87, 4.3, 19.19], [-10.29, 3.05, 19.92], [-12.35, 0.46, 19.92], [-10.91, 1.29, 21.02], [-11.74, 3.89, 21.03], [-14.24, 3.03, 21.69], [-13.47, 0.45, 21.68], [-14.87, 1.34, 22.81], [-12.81, 3.9, 22.78], [-11.4, 2.58, 23.41], [-11.3, 0.02, 23.44], [-13.83, 2.58, 24.17], [-13.86, 5.17, 24.12], [-10.32, 3.79, 24.65], [-12.37, 1.28, 24.85], [-10.75, 2.08, 25.71], [-11.71, 4.61, 25.75], [-8.44, 1.39, 37.65], [-9.17, 3.98, 37.65], [-3.72, 0.65, 37.67], [-6.34, 3.23, 37.66], [-6.23, 0.48, 37.75], [-3.83, 3.07, 37.76], [-5.36, 1.59, 35.68], [-4.71, 4.18, 35.68], [-10.18, 2.33, 35.66], [-7.43, 4.92, 35.66], [-7.65, 2.52, 35.72], [-9.96, 5.11, 35.73], [-8.45, 1.36, 33.7], [-9.16, 3.94, 33.7], [-3.69, 0.64, 33.67], [-6.37, 3.22, 33.67], [-6.17, 0.45, 33.67], [-3.89, 3.04, 33.67], [-5.38, 1.6, 31.68], [-4.65, 4.19, 31.65], [-10.14, 2.32, 31.7], [-7.47, 4.91, 31.7], [-7.68, 2.51, 31.71], [-9.93, 5.1, 31.71], [-8.47, 1.34, 29.7], [-9.15, 3.93, 29.7], [-3.76, 0.68, 29.66], [-6.38, 3.23, 29.75], [-6.19, 0.42, 29.64], [-3.94, 3.04, 29.55], [-5.4, 1.6, 27.68], [-4.73, 4.19, 27.51], [-10.05, 2.36, 27.61], [-7.56, 4.94, 27.61], [-7.64, 2.52, 27.8], [-9.97, 5.11, 27.8], [-0.89, 1.39, 37.65], [-1.62, 3.98, 37.65], [-11.27, 0.65, 37.67], [-13.89, 3.23, 37.66], [-13.78, 0.48, 37.75], [-11.38, 3.07, 37.76], [-12.91, 1.59, 35.68], [-12.25, 4.18, 35.68], [-2.64, 2.33, 35.66], [-14.98, 4.92, 35.66], [-0.1, 2.52, 35.72], [-2.42, 5.11, 35.73], [-0.91, 1.36, 33.7], [-1.61, 3.94, 33.7], [-11.24, 0.64, 33.67], [-13.92, 3.22, 33.67], [-13.72, 0.45, 33.67], [-11.44, 3.04, 33.67], [-12.97, 1.6, 31.65], [-12.23, 4.19, 31.68], [-2.56, 2.32, 31.63], [-15.06, 4.9, 31.63], [-0.15, 2.51, 31.61], [-2.37, 5.09, 31.61], [-0.85, 1.38, 29.49], [-1.67, 3.96, 29.49], [-11.23, 0.65, 29.75], [-13.86, 3.27, 29.66], [-13.68, 0.46, 29.55], [-11.43, 3.0, 29.64], [-12.88, 1.6, 27.51], [-12.21, 4.19, 27.68], [-2.7, 2.15, 27.64], [-14.91, 4.73, 27.63], [-15.03, 2.38, 27.47], [-2.58, 4.97, 27.47]], "largest_force_eV_per_A": 0.059}, "run_times": ["structure search with the learned potential PET-MAD and D3 (216 atoms): 391 s on 16 vCPUs (Intel Xeon).", "r²SCAN+rVV10 potentials and edges of a bulk crystal in our DFT code (12 atoms): 6 s on 16 vCPUs (AMD EPYC).", "HSE06 band edges of a bulk crystal in our DFT code (12 atoms): 8 s on 16 vCPUs (AMD EPYC).", "r²SCAN+rVV10 relaxation of a slab in our DFT code, 3 runs (72 to 216 atoms): 269 to 1,329 s each on 16 vCPUs (Intel Xeon).", "r²SCAN+rVV10 single point of a slab in our DFT code, 3 runs (72 to 216 atoms): 88 to 431 s each on 16 vCPUs (AMD EPYC, Intel Xeon)."]}